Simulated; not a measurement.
{"formula": "LaScIr", "space_group": "Pnma", "property": "Bader charges", "method": {"name": "r²SCAN, with Bader's analysis of the density", "program": "our DFT code", "known_error": "In our tests on over 100 crystals, our DFT code's and VASP's mean charges of an element differed by 0.01 e in the median, and by about 0.3 e at most, in perchlorates, where our DFT code's match a calculation with all the electrons."}, "notes": ["A Bader charge is not an oxidation state: in a salt it's usually smaller, and in an alloy it also counts how the atoms share the space.", "Our own script averages the atoms' charges, and gives any maximum of the density on a bond between two like atoms of a non-metal or metalloid to those atoms.", "Electrons between the atoms, as in an electride, count as an atom's unless the density has a maximum there.", "The values leave out spin–orbit coupling."], "values": {"mean_charges_e": {"La": 1.17, "Sc": 1.44, "Ir": -2.61}, "mean_basin_volumes_Å3": {"La": 23.6, "Sc": 12.3, "Ir": 35.0}}, "structure": {"cell": {"a": 7.237, "b": 4.772, "c": 8.206}, "sites": [["La", "4c", 0.0325, 0.25, 0.1762], ["Sc", "4c", 0.1295, 0.25, 0.581], ["Ir", "4c", 0.266, 0.25, 0.9196]], "relaxed_in": "r²SCAN", "starting_structure": "a guess, made by putting other elements into another crystal's structure, and relaxing or resizing it with learned potentials"}, "ground_state": {"method": "r²SCAN", "program": "our DFT code", "energy_above_hull_meV_per_atom": 1, "magnetic_order": "none"}, "run_times": {"this_property": ["Our DFT code, r²SCAN single point with Bader charges (12 atoms, 320 k-points): 9 s on 16 vCPUs (AMD EPYC)."]}}